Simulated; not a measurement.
{"title": "O dissolved in Ti₃SiC₂, between its sites and at its vacancies", "series": ["Light impurities in Ti₃SiC₂, at C vacancies", "Light impurities in Ti₃SiC₂, at Si vacancies", "Light impurities in Ti₃SiC₂, at Ti vacancies", "Light impurities in Ti₃SiC₂, between the sites", "O in conducting carbides, at vacancies", "O in conducting carbides, between the sites"], "method": "Plane-wave PAW DFT in VASP 6.6.1, in a neutral periodic cell of the ideal crystal, of fixed size, with no spin–orbit coupling. The supercells have no spin, though PBEsol tested the guest's main structures for a moment. The learned potentials PET-OMat-S 1.0 and PET-MAD-S 1.6 proposed structures and shaped the optimiser's steps, and give none of the values. r²SCAN relaxed them with quicker settings: a coarse 2×2×2 k-mesh, a smearing of 0.2 eV, a cutoff of 400 eV, and softer PAW datasets, some with fewer semicore shells. Those also gave the guest's force constants, by central differences with the host held still. Its final energies are single points at 500 eV, with the recommended or harder datasets, on a 5×5×4 mesh in the coarse mesh's density (Harris's energy), extrapolated from a smearing of 0.1 eV to none. For those each structure was given any symmetry that it had within 0.1 Å, and stretched to those datasets' lattice, which was relaxed at 800 eV. r²SCAN+rVV10, PBEsol and RPBE gave single points at those structures on the coarse mesh, stretched to each one's own lattice (for r²SCAN+rVV10 only to first order, by the pressure), and take r²SCAN's correction for the mesh and its force constants. Each relaxed its own gases and elements.", "search": "Each potential relaxed the guest from starts all over the crystal and within 2.8 Å of each vacancy, and shook the lowest forms. Forms with a neighbour of another element in the vacancy, and the guest at that neighbour's site, were also sought. r²SCAN screened the unlike low ones by single points, and relaxed the likeliest. A lower form can be missed, and the guest meets no other defect or guest. Twenty random cases were searched again, harder and from another seed but with the same potentials. They gave no lower interstitial, and one trap that was 0.04 eV lower. ", "definitions": "A solution energy is that of putting one guest atom in the crystal, in the lowest form found, and is positive where that costs energy. It's static unless it has the zero-point energies, of the guest and the gas alone. At a vacancy the guest may take the empty site or lie beside it, and the removed atom joins its own pure element (diamond; diamond-cubic Si; hexagonal close-packed Ti), so those energies are lower in a crystal that is poor in that element, and the sites are not for one equilibrium. A binding energy is that gained when an interstitial guest meets a vacancy that is already there. A solubility is the guests per host atom in equilibrium with 1 bar of each named gas, for an ideal gas and guests that don't meet. Above about −2 it only says how far the guest's activity must fall for the solution to be dilute, and any compound that the guest forms with the host would cap it. Values at a temperature count the guest's own harmonic vibrations and its equivalent places, but not the host's vibrations, expansion, melting or changes of phase, which can be worth a decade or two. A relaxation volume is the defect's swelling of the crystal at a fixed shape: the rise in the cell's pressure times its volume, over the bulk modulus for an even scaling of the perfect crystal. A free crystal's can differ much where the crystal is anisotropic or its atoms shift under pressure, and a small one even in sign. The strain energy is roughly what the even swelling would release, and hasn't been taken off.", "known_errors": "We found no sound measurement for this sort of guest and host, so these values are unchecked. In tests, a still finer mesh moved solution and binding energies by up to 0.07 eV (6%) in eight cases, harder datasets at 600 eV by up to 0.04 eV (1%) in six, and a self-consistent density moved five solution energies by up to 0.03 eV (1%). Seventeen metals' vacancies were within 3% of a second program's. The fine mesh's own correction can be 0.6 eV (20 to 60%), so the other methods, which borrow it, aren't wholly independent. The cell's size wasn't tested. Relaxation volumes come from the coarse mesh, and were up to 12% off for five interstitials, and probably about 20% for copper's vacancy, though one doubtful test gave 50%.", "doubts": ["Some of these results are doubtful; see the notes after them."], "host": {"name": "Ti₃SiC₂", "structure": "layered MAX phase", "space_group": "P6_3/mmc (194)", "r²SCAN lattice constants, Å": [3.07, 3.07, 17.682], "r²SCAN bulk modulus, under a uniform stretch with no relaxation, GPa": 207, "supercell": "192 sites, about 12 Å or more from their images", "formation energy, eV per atom": {"r²SCAN": -0.96, "r²SCAN+rVV10": -0.98, "PBEsol": -0.92, "RPBE": -0.85}, "r²SCAN mean Bader charges, e": {"Ti": 1.59, "Si": -1.03, "C": -1.88}}, "forms": {"as an interstitial": {"solution energy, eV": {"from O₂ gas": {"static": {"r²SCAN": -2.74, "r²SCAN+rVV10": -2.83, "PBEsol": -2.67, "RPBE": -2.11}, "with zero-point energies": {"r²SCAN": -2.71, "r²SCAN+rVV10": -2.8, "PBEsol": -2.65, "RPBE": -2.07}}, "from H₂O, leaving H₂": {"static": {"r²SCAN": -0.25, "r²SCAN+rVV10": -0.34, "PBEsol": -0.03, "RPBE": 0.26}, "with zero-point energies": {"r²SCAN": -0.48, "r²SCAN+rVV10": -0.56, "PBEsol": -0.27, "RPBE": 0.05}}}, "agreement": "r²SCAN, r²SCAN+rVV10, PBEsol and RPBE put the static solution energy from O₂ gas from -2.83 to -2.11 eV, a spread of 26% of r²SCAN's value.", "log₁₀ of the solubility in this form": {"under O₂": {"100 °C": {"r²SCAN": 32.2, "r²SCAN+rVV10": 33.4, "PBEsol": 30.9, "RPBE": 23.6}, "400 °C": {"r²SCAN": 15.8, "r²SCAN+rVV10": 16.5, "PBEsol": 15.1, "RPBE": 11.1}, "800 °C": {"r²SCAN": 8.3, "r²SCAN+rVV10": 8.7, "PBEsol": 7.8, "RPBE": 5.3}}, "under H₂O and H₂": {"100 °C": {"r²SCAN": 3.9, "r²SCAN+rVV10": 5.1, "PBEsol": 0.6, "RPBE": -3.2}, "400 °C": {"r²SCAN": 1.3, "r²SCAN+rVV10": 2.0, "PBEsol": -0.6, "RPBE": -2.6}, "800 °C": {"r²SCAN": 0.2, "r²SCAN+rVV10": 0.7, "PBEsol": -0.9, "RPBE": -2.2}}}, "r²SCAN's lowest form": {"form": "The guest is on a site of C, 0.03 Å from its centre. An atom of C (3.6 Å from the guest) lies off the sites, or shares one.", "guest's nearest atoms' distances, Å": {"Ti": [2.1, 2.12, 2.12, 2.2, 2.23, 2.23]}, "guest's Bader charge, e": -1.42, "guest's Bader volume, Å³": 10.5, "quanta of the guest's vibrations, meV": [50, 54, 55], "relaxation volume, Å³": 4.8, "strain energy of the fixed cell, eV": 0.01, "atoms around the guest (x y z from it, Å)": "Ti -1.53 -0.88 -1.13; Ti -0.01 1.79 -1.13; Ti 1.55 -0.90 -1.13; Ti 1.55 0.89 1.28; Ti -0.01 -1.82 1.28; Ti -1.58 0.90 1.28; C 1.52 2.64 -0.01; C 3.05 0.00 -0.01; C 1.52 -2.66 -0.01; C -1.55 2.64 -0.01; C -1.54 -2.67 -0.02; C -3.08 0.00 -0.02; C -0.02 1.76 2.54; C 1.51 -0.89 2.54; C -1.54 -0.89 2.53"}, "other low forms": [{"static energy over that form, eV": {"r²SCAN": 0.05, "r²SCAN+rVV10": 0.03, "PBEsol": -0.05, "RPBE": 0.02}, "in r²SCAN": {"form": "The guest lies 1.77 Å from the nearest site, which is one of Si.", "guest's nearest atoms' distances, Å": {"Si": [1.95, 1.95, 1.95], "Ti": [2.07, 2.07]}, "guest's Bader charge, e": -1.7, "guest's Bader volume, Å³": 10.7, "quanta of the guest's vibrations, meV": [35, 35, 64], "relaxation volume, Å³": 4.5, "strain energy of the fixed cell, eV": 0.01, "atoms around the guest (x y z from it, Å)": "Si -1.69 -0.98 0.00; Si 1.69 -0.98 0.00; Si 0.00 1.95 0.00; Ti 0.00 0.00 2.07; Ti 0.00 0.00 -2.07; Si 0.00 -3.45 0.00; Si -2.99 1.72 0.00; Si 2.99 1.72 0.00"}}]}, "at the C vacancy": {"lone vacancy's formation energy, eV": {"r²SCAN": 2.69, "r²SCAN+rVV10": 2.74, "PBEsol": 2.41, "RPBE": 2.25}, "solution energy, with the making of the vacancy, eV": {"from O₂ gas": {"static": {"r²SCAN": -3.48, "r²SCAN+rVV10": -3.61, "PBEsol": -3.65, "RPBE": -2.93}, "with zero-point energies": {"r²SCAN": -3.45, "r²SCAN+rVV10": -3.58, "PBEsol": -3.62, "RPBE": -2.9}}, "from H₂O, leaving H₂": {"static": {"r²SCAN": -0.99, "r²SCAN+rVV10": -1.12, "PBEsol": -1.01, "RPBE": -0.57}, "with zero-point energies": {"r²SCAN": -1.21, "r²SCAN+rVV10": -1.34, "PBEsol": -1.23, "RPBE": -0.78}}}, "binding energy, eV": {"static": {"r²SCAN": 3.43, "r²SCAN+rVV10": 3.53, "PBEsol": 3.39, "RPBE": 3.07}, "with zero-point energies": {"r²SCAN": 3.43, "r²SCAN+rVV10": 3.52, "PBEsol": 3.37, "RPBE": 3.07}}, "agreement": "r²SCAN, r²SCAN+rVV10, PBEsol and RPBE put the static binding energy from 3.07 to 3.53 eV, a spread of 13% of r²SCAN's value.", "log₁₀ of the vacancies per host atom that would trap half of the guests": {"100 °C": {"r²SCAN": -46.2, "r²SCAN+rVV10": -47.5, "PBEsol": -45.9, "RPBE": -41.4}, "400 °C": {"r²SCAN": -25.6, "r²SCAN+rVV10": -26.3, "PBEsol": -25.4, "RPBE": -22.9}, "800 °C": {"r²SCAN": -16.0, "r²SCAN+rVV10": -16.4, "PBEsol": -15.9, "RPBE": -14.3}}, "in r²SCAN": {"form": "The guest is on a site of C, 0.02 Å from its centre.", "guest's nearest atoms' distances, Å": {"Ti": [2.11, 2.11, 2.11, 2.22, 2.22, 2.22]}, "guest's Bader charge, e": -1.42, "guest's Bader volume, Å³": 10.4, "quanta of the guest's vibrations, meV": [52, 56, 56], "relaxation volume, Å³": -2.4, "strain energy of the fixed cell, eV": 0.0, "atoms around the guest (x y z from it, Å)": "Ti 1.54 -0.89 -1.13; Ti 0.00 1.78 -1.13; Ti -1.54 -0.89 -1.13; Ti 1.56 0.90 1.29; Ti -1.56 0.90 1.29; Ti 0.00 -1.81 1.29; C 1.53 -2.65 -0.01; C -1.53 2.65 -0.01; C -3.06 0.00 -0.01; C -1.53 -2.65 -0.01; C 3.06 0.00 -0.01; C 1.53 2.65 -0.01; C 1.53 -0.88 2.54; C 0.00 1.76 2.54; C -1.53 -0.88 2.54"}}, "at the Si vacancy": {"lone vacancy's formation energy, eV": {"r²SCAN": 2.0, "r²SCAN+rVV10": 2.18, "PBEsol": 2.43, "RPBE": 1.91}, "solution energy, with the making of the vacancy, eV": {"from O₂ gas": {"static": {"r²SCAN": -2.04, "r²SCAN+rVV10": -2.0, "PBEsol": -1.42, "RPBE": -1.42}, "with zero-point energies": {"r²SCAN": -2.01, "r²SCAN+rVV10": -1.97, "PBEsol": -1.39, "RPBE": -1.39}}, "from H₂O, leaving H₂": {"static": {"r²SCAN": 0.45, "r²SCAN+rVV10": 0.49, "PBEsol": 1.21, "RPBE": 0.94}, "with zero-point energies": {"r²SCAN": 0.23, "r²SCAN+rVV10": 0.26, "PBEsol": 1.0, "RPBE": 0.73}}}, "binding energy, eV": {"static": {"r²SCAN": 1.3, "r²SCAN+rVV10": 1.35, "PBEsol": 1.18, "RPBE": 1.23}, "with zero-point energies": {"r²SCAN": 1.3, "r²SCAN+rVV10": 1.35, "PBEsol": 1.17, "RPBE": 1.23}}, "agreement": "r²SCAN, r²SCAN+rVV10, PBEsol and RPBE put the static binding energy from 1.18 to 1.35 eV, a spread of 13% of r²SCAN's value.", "log₁₀ of the vacancies per host atom that would trap half of the guests": {"100 °C": {"r²SCAN": -17.8, "r²SCAN+rVV10": -18.5, "PBEsol": -16.5, "RPBE": -16.8}, "400 °C": {"r²SCAN": -10.0, "r²SCAN+rVV10": -10.3, "PBEsol": -9.3, "RPBE": -9.4}, "800 °C": {"r²SCAN": -6.3, "r²SCAN+rVV10": -6.5, "PBEsol": -5.9, "RPBE": -6.0}}, "in r²SCAN": {"form": "The guest lies 0.96 Å from the nearest site, which is one of Si. Site with no atom of its own within 0.7 Å: Si (1.0 Å from the guest).", "guest's nearest atoms' distances, Å": {"Ti": [1.97, 1.97, 1.97]}, "guest's Bader charge, e": -1.22, "guest's Bader volume, Å³": 12.4, "quanta of the guest's vibrations, meV": [53, 53, 56], "relaxation volume, Å³": 2.0, "strain energy of the fixed cell, eV": 0.0, "atoms around the guest (x y z from it, Å)": "Ti 0.00 -1.68 1.02; Ti -1.46 0.84 1.02; Ti 1.46 0.84 1.02; C -1.54 -0.89 2.18; C 1.54 -0.89 2.18; C 0.00 1.78 2.18; Si 1.48 -2.72 -0.97; Si -1.62 2.64 -0.97; Si -3.10 0.08 -0.97; Si -1.48 -2.72 -0.97; Si 3.10 0.08 -0.97; Si 1.62 2.64 -0.97; Ti 0.00 0.00 3.47"}}, "at the Ti vacancy": {"site": "Ti has 2 kinds of site, and its lowest vacancy found is on the Wyckoff site 4f with or without the guest.", "lone vacancy's formation energy, eV": {"r²SCAN": 4.92, "r²SCAN+rVV10": 5.08, "PBEsol": 5.09, "RPBE": 4.64}, "solution energy, with the making of the vacancy, eV": {"from O₂ gas": {"static": {"r²SCAN": 0.8, "r²SCAN+rVV10": 0.81, "PBEsol": 1.11, "RPBE": 1.19}, "with zero-point energies": {"r²SCAN": 0.83, "r²SCAN+rVV10": 0.84, "PBEsol": 1.14, "RPBE": 1.22}}, "from H₂O, leaving H₂": {"static": {"r²SCAN": 3.28, "r²SCAN+rVV10": 3.3, "PBEsol": 3.74, "RPBE": 3.55}, "with zero-point energies": {"r²SCAN": 3.06, "r²SCAN+rVV10": 3.08, "PBEsol": 3.53, "RPBE": 3.34}}}, "binding energy, eV": {"static": {"r²SCAN": 1.38, "r²SCAN+rVV10": 1.44, "PBEsol": 1.31, "RPBE": 1.34}, "with zero-point energies": {"r²SCAN": 1.38, "r²SCAN+rVV10": 1.44, "PBEsol": 1.29, "RPBE": 1.34}}, "agreement": "r²SCAN, r²SCAN+rVV10, PBEsol and RPBE put the static binding energy from 1.31 to 1.44 eV, a spread of 9% of r²SCAN's value.", "log₁₀ of the vacancies per host atom that would trap half of the guests": {"100 °C": {"r²SCAN": -18.6, "r²SCAN+rVV10": -19.3, "PBEsol": -17.9, "RPBE": -18.0}, "400 °C": {"r²SCAN": -10.3, "r²SCAN+rVV10": -10.6, "PBEsol": -9.9, "RPBE": -9.9}, "800 °C": {"r²SCAN": -6.4, "r²SCAN+rVV10": -6.6, "PBEsol": -6.2, "RPBE": -6.2}}, "the lone vacancy, in r²SCAN": "Its lowest form found isn't the plain one. Site with no atom of its own within 0.7 Å: Si (2.7 Å from the emptied site). An atom of Si (0.3 Å from the emptied site) stands on a site of Ti.", "in r²SCAN": {"form": "The guest lies 0.96 Å from the nearest site, which is one of Si. Site with no atom of its own within 0.7 Å: Si (1.0 Å from the guest). An atom of Si (3.7 Å from the guest) stands on a site of Ti.", "guest's nearest atoms' distances, Å": {"Ti": [1.97, 1.97, 1.97]}, "guest's Bader charge, e": -1.22, "guest's Bader volume, Å³": 12.4, "quanta of the guest's vibrations, meV": [53, 53, 57], "relaxation volume, Å³": -0.2, "strain energy of the fixed cell, eV": 0.0, "atoms around the guest (x y z from it, Å)": "Ti -1.46 0.85 -1.02; Ti 1.46 0.85 -1.02; Ti 0.00 -1.67 -1.05; C -1.55 -0.88 -2.18; C 1.55 -0.88 -2.18; C 0.00 1.79 -2.18; Si 1.36 -2.65 1.02; Si -1.36 -2.65 1.02; Si -1.60 2.64 0.97; Si 1.60 2.64 0.97; Si -3.11 0.08 0.98; Si 3.11 0.08 0.98; Ti 0.00 0.01 -3.48"}}}, "notes_on_the_results": {"doubts": ["In the lowest interstitial at least one of the host's atoms has left its own site, which may take a high barrier. The values assume that such an atom stays near, though it may go off altogether and leave the guest with a vacancy."]}, "run_times": ["a perfect crystal, relaxed in r²SCAN in VASP, 5 runs (2 to 12 atoms): 68 to 1,081 s each on 32 vCPUs (AMD EPYC, Intel Xeon).", "a perfect crystal, relaxed in PBEsol in VASP, 4 runs (2 to 12 atoms): 35 to 332 s each on 32 vCPUs (AMD EPYC).", "a perfect crystal, relaxed in RPBE in VASP, 4 runs (2 to 12 atoms): 33 to 594 s each on 32 vCPUs (AMD EPYC, Intel Xeon).", "a perfect crystal, relaxed in r²SCAN+rVV10 in VASP, 4 runs (2 to 12 atoms): 68 to 914 s each on 32 vCPUs (AMD EPYC).", "a reference gas, relaxed in r²SCAN in VASP, with its vibrations, 3 runs (2 to 3 atoms): 197 to 478 s each on 16 vCPUs (AMD EPYC).", "a reference gas, relaxed in PBEsol in VASP, with its vibrations, 3 runs (2 to 3 atoms): 195 to 297 s each on 16 vCPUs (AMD EPYC, Intel Xeon).", "a reference gas, relaxed in RPBE in VASP, with its vibrations, 3 runs (2 to 3 atoms): 90 to 297 s each on 16 vCPUs (AMD EPYC, Intel Xeon).", "a reference gas, relaxed in r²SCAN+rVV10 in VASP, with its vibrations, 3 runs (2 to 3 atoms): 550 to 1,077 s each on 16 vCPUs (AMD EPYC).", "single points in r²SCAN and r²SCAN+rVV10 in VASP, with Bader charges by critic2, and r²SCAN's levels on the fine mesh, 12 runs (191 to 193 atoms): 6,611 to 15,449 s each on 32 vCPUs (AMD EPYC, Intel Xeon).", "a PBEsol single point in VASP, on the coarse mesh, 12 runs (191 to 193 atoms): 1,619 to 4,605 s each on 16 vCPUs (AMD EPYC, Intel Xeon).", "a RPBE single point in VASP, on the coarse mesh, 12 runs (191 to 193 atoms): 2,381 to 5,424 s each on 16 vCPUs (AMD EPYC, Intel Xeon).", "a search for forms and paths with the learned potential PET-OMat-S 1.0, which only proposes structures (193 atoms): 1,317 s on 8 vCPUs (Intel Xeon).", "a search for forms and paths with the learned potential PET-MAD-S 1.6, which only proposes structures (193 atoms): 2,617 s on 8 vCPUs (Intel Xeon).", "the choice of the next runs, with any further paths from the learned potential PET-OMat-S 1.0, 7 runs: 3 to 714 s each on 4 vCPUs (AMD EPYC).", "a r²SCAN single point in VASP, to screen a proposed structure, 76 runs (191 to 193 atoms): 1,329 to 4,059 s each on 16 vCPUs (AMD EPYC, Intel Xeon).", "a r²SCAN relaxation in VASP, with the guest's force constants, 10 runs (192 to 193 atoms): 4,717 to 13,634 s each on 32 vCPUs (AMD EPYC, Intel Xeon).", "a r²SCAN search for a saddle in VASP, with the guest's force constants and a descent to its ends, 3 runs (193 atoms): 12,636 to 21,516 s each on 32 vCPUs (AMD EPYC, Intel Xeon).", "PBEsol single points in VASP, with and without spin, 5 runs (192 to 193 atoms): 4,821 to 8,203 s each on 16 vCPUs (AMD EPYC, Intel Xeon).", "a search for single sites' forms with the learned potential PET-MAD-S 1.6, which only proposes structures, 3 runs (191 atoms): 873 to 1,981 s each on 4 vCPUs (AMD EPYC).", "a search for single sites' forms with the learned potential PET-OMat-S 1.0, which only proposes structures, 7 runs (191 atoms): 42 to 1,196 s each on 4 vCPUs (AMD EPYC).", "a r²SCAN relaxation in VASP, 4 runs (191 atoms): 2,355 to 4,247 s each on 32 vCPUs (AMD EPYC, Intel Xeon).", "a search for the guest's forms at a vacancy with the learned potential PET-OMat-S 1.0, which only proposes structures, 6 runs (192 atoms): 171 to 761 s each on 8 vCPUs (AMD EPYC, Intel Xeon).", "a search for the guest's forms at a vacancy with the learned potential PET-MAD-S 1.6, which only proposes structures, 3 runs (192 atoms): 341 to 551 s each on 8 vCPUs (AMD EPYC, Intel Xeon)."]}